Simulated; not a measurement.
{"material": "P6/mmm LaCu₂(0001) on R-3c Al₂O₃(0001)", "family": "metals on semiconductors and insulators", "design": {"substrate": "Al2O3", "film": "LaCu2", "fit": 1}, "method": "One abrupt interface between two stoichiometric slabs in vacuum, at 0 K, with the film strained to the substrate. Indices are on the axes of each space group's standard setting. Each crystal was relaxed beforehand in r²SCAN+rVV10 in VASP. The learned potential PET-MAD ranked its faces and endings, and with D3 chose the arrangement, and but for magnetic metals and some other magnets set the film's thinning and inner displacements and each slab's far face, which DFT holds as they are. r²SCAN+rVV10 in our DFT code (PAW, 480 eV, dipole correction) relaxed up to 6 Å on each side of the interface, and the same atoms of each slab alone, for up to three pairs of endings. The values are those of the pair with the highest work of separation less the cost of its two cuts, which is the potential's less what the bare slabs gain in DFT. Band edges are those of the unstrained bulk crystals in HSE06, plus any spin–orbit shift from r²SCAN in VASP, lined up by the atoms' potentials in each slab's middle, and followed to the interface along any field there.", "check_against_measurements": {"summary": "The barriers were compared with published measurements on 249 pairs, whatever face was measured and with a pair's two barriers related by its measured gap, and were 0.45 eV off for electrons and 0.53 for holes (root mean square), with the largest misses on wide gaps. Their differences between two substrates under one metal beat predicting none, though for electrons only narrowly without the gaps of over 5 eV, but those between two metals on one substrate didn't: they were 0.44 eV off against 0.38, though 70% of those measured at 0.2 eV or more had the right sign. The works were compared with those of 62 pairs, mostly from liquid drops on ceramics or glass and then raised by 28% (the median by which the solid metals' calculated surface energies exceed their liquids' measured surface tensions), and were 0.76 J/m² too high on average, most of all on nitrides, SiC and diamond, and their differences were worse than predicting none (1.04 against 0.54 J/m²). The dipole is unchecked. Where two metals' barriers were calculated to differ by 0.65 eV or more, the measured difference was typically a third of that, so a ranking of metals is the calculation's, and may not hold in real contacts. The 25 electron barriers that were calculated at 0.6 eV or less, with 1.5 eV or more for holes, were 0.5 eV too low on average. About a fifth of the library was added after this comparison: most of its magnets, ordered alloys and semimetals, every crystal of over 24 atoms, and those with Pr, Nd or a noble gas. Eleven electron barriers with those metals, seven of them Cr's, were then 0.77 eV off, or 0.43 without Cr on BN, which was 2.2 eV too low. Three more were stopped unfinished.", "properties": {"electron barrier": {"bar": "missed, with an error in a change of substrate of 0.63 eV, against a bar of 0.40 and 1.31 for predicting no change", "least_change_taken_as_resolved": "0.65 eV"}, "hole barrier": {"bar": "missed, with an error in a change of substrate of 0.80 eV, against a bar of 0.40 and 1.71 for predicting no change", "least_change_taken_as_resolved": "0.8 eV"}}, "failed": {"a barrier's change between two metals on one substrate": "an error of 0.44 eV, against a bar of 0.40 and 0.38 for predicting no change", "work of separation": "an error in a change of 1.04 J/m², against a bar of 0.45 and 0.54 for predicting no change"}}, "known_limit": "Against measurements of liquid metals on crystals with a gap, this method's works of separation did worse than predicting no change. They are those of ideal, clean faces, and can be many times the measured ones, above all on diamond, SiC and nitrides. Our DFT code often warns that a k-mesh, which is shifted off Γ, lacks the crystal's symmetry. For 107 bulk crystals with that warning, the HSE06 gaps were within 0.1 eV of VASP's. Its effect on the slabs is untested.", "warnings": ["Nothing tests how far the two crystals would react in time, or whether this interface could be grown. Other faces, endings or oxygen contents can give very different values."], "caution": "Some of these results are doubtful; see the notes after them.", "substrate": {"formula": "Al2O3", "space_group": "R-3c", "lattice_lengths_A": [4.749, 4.749, 12.952], "face": "(0001)", "cells_in_the_ending": 1, "outer_planes_before_relaxing": "Al, O₃ at 0.8 Å, Al at 1.7 Å, Al at 2.2 Å", "on_the_relaxed_bare_face": "each element's outermost atom lies at a depth of 0.0 Å for Al and 0.2 Å for O", "hse06_gap_eV": 8.2, "r2scan_rvv10_gap_without_spin_orbit_coupling_eV": 7.18, "spin_orbit_coupling_included": false, "bare_ionisation_energy_eV": 7.6, "bare_electron_affinity_eV": -0.59}, "film": {"formula": "LaCu2", "space_group": "P6/mmm", "lattice_lengths_A": [4.283, 4.283, 3.848], "face": "(0001)", "cells_in_the_ending": 1, "outer_planes_before_relaxing": "La, Cu₂ at 1.9 Å", "on_the_relaxed_bare_face": "each element's outermost atom lies at a depth of 0.0 Å for La and 1.8 Å for Cu", "note": "The lattice lengths are the unstrained crystal's, and the bare levels the strained film's.", "bare_work_function_eV": 2.98}, "fit": "4 cells of LaCu₂(0001) on 3 of Al₂O₃(0001), with [2-1-10] along [10-10], in 58.6 Å² and 156 atoms; the film is strained by −4.0% and −4.0% in the plane and +6.4% along its normal", "values": {"electron_barrier_eV": 2.56, "hole_barrier_eV": 5.64, "work_of_separation_J_per_m2": 1.68, "shortest_distance_across_A": 2.76, "interface_dipole_eV": 1.01}, "standard_errors": {}, "definitions": {"electron_barrier_eV": "The substrate's conduction edge less the Fermi level.", "hole_barrier_eV": "The Fermi level less the substrate's valence edge.", "work_of_separation_J_per_m2": "The energy to part the interface into two relaxed slabs, with the film still strained.", "shortest_distance_across_A": "The shortest distance between an atom of the substrate and one of the film.", "interface_dipole_eV": "How far joining raises the film's levels against the substrate's, from where a common vacuum level puts them."}, "search": ["the learned potential PET-MAD, with D3's dispersion, relaxed 32 placings of 2 pairs of endings, and has a work of separation of 1.82 J/m² for this one", "Al₂O₃ ends, before relaxing and in one cell of its face, in Al, O₃ at 0.8 Å, Al at 1.7 Å, Al at 2.2 Å", "LaCu₂ ends, before relaxing and in one cell of its face, in La, Cu₂ at 1.9 Å"], "other_endings": ["in the same DFT with LaCu₂ ending in Cu₂, La at 1.9 Å, which ranks 0.36 J/m² behind: electron barrier 4.95 eV, hole barrier 3.24 eV, dipole −0.08 eV and work of separation 1.33 J/m², with a bare work function of 4.28 eV for LaCu₂ and Cu–O nearest across (its joined cell's furthest atom, of Cu, moved 0.68 Å)"], "bonding": "shortest distance across 2.76 Å (La–O, the film's atom first); contacts within 1.17 times their covalent radii and 0.7 Å of both atoms' shortest: La–O 10.2 per nm² at 2.76–2.96 Å, La–Al 11.9 per nm² at 3.12–3.17 Å", "structure": {"cell_A": [[0.0, 8.226, 0.0], [-7.124, -4.113, 0.0], [0.0, 0.0, 40.96]], "symbols": "Al O O O Al Al O O O Al Al O O O Al Al O O O Al Al O O O Al Al O O O Al Al O O O Al Al O O O Al Al O O O Al Al O O O Al Al O O O Al Al O O O Al Al O O O Al Al O O O Al Al O O O Al Al O O O Al Al O O O Al Al O O O Al Al O O O Al Al O O O Al Al O O O Al Al O O O Al Al O O O Al Al O O O Al Cu Cu La Cu Cu La Cu Cu La Cu Cu La Cu Cu La Cu Cu La Cu Cu La Cu Cu La Cu Cu La Cu Cu La Cu Cu La Cu Cu La", "substrate_atoms": 120, "positions_from_the_learned_potential_A": [[-4.75, 2.74, 6.61], [-3.95, 1.27, 6.8], [-3.87, 4.17, 6.8], [-1.68, 2.78, 6.8], [-2.37, 1.37, 7.69], [-7.12, 4.11, 7.95], [-3.11, 0.09, 8.95], [-0.9, 1.37, 8.95], [-3.11, 2.65, 8.95], [-4.75, 2.74, 9.83], [-2.37, 1.37, 10.28], [-4.02, 4.0, 11.13], [-6.2, 2.74, 11.13], [-4.02, 1.48, 11.13], [-2.37, 4.11, 11.97], [-4.75, 2.74, 12.45], [-3.1, 2.85, 13.29], [-5.67, 4.11, 13.29], [-0.73, 1.26, 13.29], [-2.37, 1.37, 14.13], [-4.75, 0.0, 14.61], [-1.65, 2.63, 15.45], [-3.83, 1.37, 15.45], [-1.65, 0.11, 15.45], [-4.75, 2.74, 16.28], [-2.37, 1.37, 16.77], [-5.48, 1.48, 17.6], [-3.29, 2.74, 17.6], [-5.48, 4.0, 17.6], [-2.34, 4.12, 18.44], [-4.75, 2.74, 18.76], [-4.03, 1.4, 19.87], [-3.94, 4.04, 19.86], [-1.66, 2.84, 19.79], [-2.33, 1.37, 20.84], [-4.75, -0.01, 21.08], [-3.16, 0.08, 21.9], [-0.85, 1.33, 21.96], [-3.14, 2.72, 21.95], [-4.75, 2.74, 21.2], [-7.12, -1.37, 6.61], [-6.32, -2.84, 6.8], [-6.25, 0.06, 6.8], [-4.05, -1.33, 6.8], [-4.75, 5.48, 7.69], [-2.37, 4.11, 7.95], [-5.49, 4.2, 8.95], [-3.27, 5.48, 8.95], [-5.49, -1.46, 8.95], [-7.12, -1.37, 9.83], [-4.75, -2.74, 10.28], [-6.4, -0.11, 11.13], [-1.45, 2.74, 11.13], [-6.4, -2.63, 11.13], [-4.75, -0.0, 11.97], [-7.12, -1.37, 12.45], [-5.48, -1.26, 13.29], [-0.92, 4.11, 13.29], [-3.1, 5.37, 13.29], [-4.75, 5.48, 14.13], [-7.12, 4.11, 14.61], [-4.02, -1.48, 15.45], [-6.2, -2.74, 15.45], [-4.02, 4.22, 15.45], [-0.0, 2.74, 16.28], [-4.75, 5.48, 16.77], [-0.73, 1.48, 17.6], [-5.67, -1.37, 17.6], [-0.73, 4.0, 17.6], [-4.77, -0.04, 18.44], [-0.0, 2.74, 18.95], [-6.38, -2.85, 19.79], [-6.21, 0.02, 19.79], [-4.03, -1.24, 19.77], [-4.77, -2.7, 20.83], [-0.01, 0.01, 21.08], [-5.53, 4.15, 21.95], [-3.24, 5.46, 21.91], [-5.47, -1.4, 21.96], [-7.12, -1.37, 22.59], [-2.37, -1.37, 6.61], [-1.57, 5.38, 6.8], [-1.5, 0.06, 6.8], [-6.43, 2.78, 6.8], [-7.12, 1.37, 7.69], [-4.75, -0.0, 7.95], [-0.74, 4.2, 8.95], [-5.65, 1.37, 8.95], [-0.74, 6.76, 8.95], [-2.37, 6.85, 9.83], [-0.0, 5.48, 10.28], [-1.65, -0.11, 11.13], [-3.83, -1.37, 11.13], [-1.65, 5.6, 11.13], [-0.0, 8.23, 11.97], [-2.37, 6.85, 12.45], [-0.73, 6.97, 13.29], [-3.29, -0.0, 13.29], [-5.48, 1.26, 13.29], [-0.0, 5.48, 14.13], [-2.37, 4.11, 14.61], [-6.4, 2.63, 15.45], [-1.45, 5.48, 15.45], [-6.4, 0.11, 15.45], [-2.37, 6.85, 16.28], [-7.12, 1.37, 16.77], [-3.1, 5.6, 17.6], [-0.92, 6.85, 17.6], [-3.1, -0.11, 17.6], [-0.02, 0.03, 18.44], [-2.37, -1.37, 18.95], [-1.65, 5.36, 19.77], [-1.44, 0.0, 19.77], [-6.27, 2.8, 19.87], [-0.02, 5.45, 20.83], [-2.36, 4.12, 21.08], [-0.8, 4.19, 21.95], [-5.58, 1.36, 21.95], [-0.73, 6.81, 21.91], [-2.37, -1.37, 22.52], [-7.12, 2.78, 34.35], [-5.93, 0.73, 34.35], [-1.18, 4.84, 32.44], [-0.0, 6.89, 30.4], [-5.94, 0.72, 30.41], [-1.19, 4.82, 28.42], [-7.1, 2.78, 26.34], [-5.92, 0.74, 26.33], [-1.14, 4.84, 24.57], [-7.12, -1.33, 34.35], [-5.93, -3.39, 34.35], [-1.18, 0.72, 32.44], [-0.0, 2.78, 30.4], [-5.94, -3.39, 30.41], [-1.19, 0.72, 28.42], [-0.0, 2.77, 26.39], [-5.92, -3.42, 26.33], [-1.23, 0.72, 24.58], [-3.56, 4.84, 34.35], [-2.37, 2.78, 34.35], [-4.74, 2.78, 32.44], [-3.56, 4.83, 30.4], [-2.38, 2.78, 30.41], [-4.75, 2.77, 28.37], [-3.57, 4.81, 26.34], [-2.4, 2.77, 26.32], [-4.75, 2.78, 24.31], [-3.56, 0.73, 34.35], [-2.37, -1.33, 34.35], [-4.74, -1.33, 32.44], [-3.56, 0.72, 30.4], [-2.38, -1.34, 30.41], [-4.76, -1.34, 28.42], [-3.58, 0.73, 26.35], [-2.37, -1.34, 26.45], [-4.75, -1.37, 24.57]], "relaxed_positions_A": [[-4.75, 2.74, 6.61], [-3.95, 1.27, 6.8], [-3.87, 4.17, 6.8], [-1.68, 2.78, 6.8], [-2.37, 1.37, 7.69], [-7.12, 4.11, 7.95], [-3.11, 0.09, 8.95], [-0.9, 1.37, 8.95], [-3.11, 2.65, 8.95], [-4.75, 2.74, 9.83], [-2.37, 1.37, 10.28], [-4.02, 4.0, 11.13], [-6.2, 2.74, 11.13], [-4.02, 1.48, 11.13], [-2.37, 4.11, 11.97], [-4.75, 2.74, 12.45], [-3.1, 2.85, 13.29], [-5.67, 4.11, 13.29], [-0.73, 1.26, 13.29], [-2.37, 1.37, 14.13], [-4.75, 0.0, 14.61], [-1.65, 2.63, 15.45], [-3.83, 1.37, 15.45], [-1.65, 0.11, 15.45], [-4.75, 2.74, 16.28], [-2.37, 1.37, 16.77], [-5.48, 1.48, 17.6], [-3.29, 2.74, 17.6], [-5.48, 4.0, 17.6], [-2.34, 4.12, 18.47], [-4.75, 2.74, 18.77], [-4.04, 1.39, 19.85], [-3.93, 4.03, 19.85], [-1.65, 2.84, 19.79], [-2.33, 1.37, 20.85], [-4.76, -0.02, 21.1], [-3.15, 0.08, 21.89], [-0.86, 1.33, 21.98], [-3.14, 2.71, 21.95], [-4.75, 2.74, 21.23], [-7.12, -1.37, 6.61], [-6.32, -2.84, 6.8], [-6.25, 0.06, 6.8], [-4.05, -1.33, 6.8], [-4.75, 5.48, 7.69], [-2.37, 4.11, 7.95], [-5.49, 4.2, 8.95], [-3.27, 5.48, 8.95], [-5.49, -1.46, 8.95], [-7.12, -1.37, 9.83], [-4.75, -2.74, 10.28], [-6.4, -0.11, 11.13], [-1.45, 2.74, 11.13], [-6.4, -2.63, 11.13], [-4.75, 0.0, 11.97], [-7.12, -1.37, 12.45], [-5.48, -1.26, 13.29], [-0.92, 4.11, 13.29], [-3.1, 5.37, 13.29], [-4.75, 5.48, 14.13], [-7.12, 4.11, 14.61], [-4.02, -1.48, 15.45], [-6.2, -2.74, 15.45], [-4.02, 4.22, 15.45], [0.0, 2.74, 16.28], [-4.75, 5.48, 16.77], [-0.73, 1.48, 17.6], [-5.67, -1.37, 17.6], [-0.73, 4.0, 17.6], [-4.76, -0.03, 18.47], [-0.0, 2.74, 18.97], [-6.38, -2.85, 19.79], [-6.22, 0.01, 19.79], [-4.04, -1.25, 19.77], [-4.77, -2.7, 20.85], [-0.01, 0.02, 21.11], [-5.53, 4.16, 21.95], [-3.24, 5.46, 21.88], [-5.47, -1.4, 21.98], [-7.12, -1.36, 22.64], [-2.37, -1.37, 6.61], [-1.57, 5.38, 6.8], [-1.5, 0.06, 6.8], [-6.43, 2.78, 6.8], [-7.12, 1.37, 7.69], [-4.75, -0.0, 7.95], [-0.74, 4.2, 8.95], [-5.65, 1.37, 8.95], [-0.74, 6.76, 8.95], [-2.37, 6.85, 9.83], [-0.0, 5.48, 10.28], [-1.65, -0.11, 11.13], [-3.83, -1.37, 11.13], [-1.65, 5.6, 11.13], [0.0, 8.23, 11.97], [-2.37, 6.85, 12.45], [-0.73, 6.97, 13.29], [-3.29, 0.0, 13.29], [-5.48, 1.26, 13.29], [0.0, 5.48, 14.13], [-2.37, 4.11, 14.61], [-6.4, 2.63, 15.45], [-1.45, 5.48, 15.45], [-6.4, 0.11, 15.45], [-2.37, 6.85, 16.28], [-7.12, 1.37, 16.77], [-3.1, 5.6, 17.6], [-0.92, 6.85, 17.6], [-3.1, -0.11, 17.6], [-0.02, 0.03, 18.47], [-2.37, -1.37, 18.96], [-1.65, 5.35, 19.77], [-1.44, 0.01, 19.77], [-6.28, 2.8, 19.85], [-0.02, 5.45, 20.85], [-2.35, 4.12, 21.1], [-0.8, 4.19, 21.98], [-5.59, 1.36, 21.95], [-0.74, 6.81, 21.89], [-2.38, -1.37, 22.54], [-7.09, 2.78, 34.56], [-5.9, 0.72, 34.56], [-1.16, 4.83, 32.65], [0.02, 6.89, 30.61], [-5.91, 0.72, 30.62], [-1.16, 4.84, 28.56], [-7.1, 2.78, 26.49], [-5.92, 0.72, 26.49], [-1.12, 4.87, 24.65], [-7.09, -1.33, 34.56], [-5.9, -3.39, 34.56], [-1.16, 0.72, 32.65], [0.02, 2.78, 30.61], [-5.91, -3.4, 30.62], [-1.18, 0.73, 28.55], [0.0, 2.76, 26.56], [-5.93, -3.42, 26.48], [-1.27, 0.73, 24.64], [-3.53, 4.84, 34.56], [-2.34, 2.78, 34.56], [-4.72, 2.78, 32.65], [-3.54, 4.83, 30.61], [-2.35, 2.77, 30.62], [-4.73, 2.77, 28.53], [-3.55, 4.8, 26.47], [-2.38, 2.77, 26.48], [-4.75, 2.78, 24.4], [-3.53, 0.72, 34.56], [-2.34, -1.33, 34.56], [-4.72, -1.34, 32.65], [-3.54, 0.72, 30.61], [-2.35, -1.34, 30.62], [-4.73, -1.36, 28.56], [-3.58, 0.72, 26.49], [-2.36, -1.34, 26.59], [-4.74, -1.41, 24.66]], "largest_force_eV_per_A": 0.041}, "notes_on_the_results": {"warnings": ["The joined cell has rearranged, moving an atom of Al in Al₂O₃ by 1.5 Å, and another search could end elsewhere."]}, "run_times": ["structure search with the learned potential PET-MAD and D3 (156 atoms): 347 s on 16 vCPUs (AMD EPYC).", "r²SCAN+rVV10 potentials and edges of a bulk crystal in our DFT code (10 atoms): 8 s on 16 vCPUs (AMD EPYC).", "HSE06 band edges of a bulk crystal in our DFT code (10 atoms): 20 s on 16 vCPUs (Intel Xeon).", "r²SCAN+rVV10 relaxation of a slab in our DFT code, 2 runs (120 to 156 atoms): 58 to 612 s each on 16 vCPUs (AMD EPYC, Intel Xeon).", "r²SCAN+rVV10 single point of a slab in our DFT code, 2 runs (120 to 156 atoms): 263 to 908 s each on 16 vCPUs (Intel Xeon).", "r²SCAN+rVV10 relaxation of a slab in our DFT code, 3 runs (36 to 156 atoms): 86 to 1,040 s each on 16 vCPUs (AMD EPYC, Intel Xeon).", "r²SCAN+rVV10 single point of a slab in our DFT code, 3 runs (36 to 156 atoms): 413 to 4,246 s each on 16 vCPUs (Intel Xeon)."]}